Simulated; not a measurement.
{"property": "how strain changes a point defect's energies", "host": "wurtzite ZnO", "formula": "ZnO", "defect": "Na on a site of Zn paired with S on a site of O", "symbol": "Na_Zn–S_O", "method": "Plane-wave PAW DFT, in a supercell of 140 sites with one k-point away from Γ, Gaussian smearing of 0.01 eV and no symmetry, at 0 K and without vibrations, dispersion or spin–orbit coupling. Each charge starts from its own lowest site, structure and spin, which a search of many sites, rebonded shapes and random moves had found in r²SCAN and HSE06, without strain and with an older build. HSE06 relaxed the atoms to 0.005 eV/Å without strain, and to 0.01 at each strain of the series. DD-r²SCAN and r²SCAN each moved the atoms again, without strain. Each method has its own lattice and elastic constants, and its cutoff's middle is 510 eV in HSE06, 570 eV in DD-r²SCAN and 570 eV in r²SCAN. DD-r²SCAN is a dielectric-dependent global hybrid on r²SCAN, whose 23.1% of exact exchange is the inverse of r²SCAN's optical permittivity. Each relaxed cell was searched for lower electronic states. A strained one starts from the unstrained structure and magnetic order, so another form may come lower under strain. Dipoles come from the stress less the perfect supercell's, averaged over the defect's own symmetry. Charged formation energies have Kumagai and Oba's correction, with r²SCAN's static permittivity and its slope in the strain. Their dipoles take the band edge's own slope, in place of the program's estimated offset.", "known_error": "Against measurements, and as a share of their mean size, HSE06 missed the volumes of 12 dopants in Si, Ge, GaAs and diamond by 20% on average, the pressure shifts of 16 levels in Si, Ge, GaAs and InP by 19%, and the traceless dipoles of 6 defects in Si and diamond by 26%, with every clear sign right. Most of those levels' shifts are largely the band's own. No other host was checked, and so no oxide or nitride.", "definitions": "Strain and stress are positive in tension. The conventional cell's a lies along x and its b in the plane of x and y, and tensors are listed as xx, yy, zz, yz, xz and xy. The elastic dipole is minus the formation energy's slope in the strain, with the atoms' chemical potentials fixed. The relaxation volume is that energy's slope in the pressure, where 1 Å³ is 6.24 meV/GPa. It's the crystal's change of volume at a fixed number of sites. An atom's listed neighbours are only its nearest, and may leave out bonds that are over about a tenth longer. A charged defect's values depend on where its electrons go, and have the Fermi level tied to the valence band's top unless they name the conduction band. Where a strain splits either edge, dipoles and slopes take its mean, while the series takes the highest valence state and the lowest conduction one. Under biaxial strain the crystal is a film on the named plane with a free face, and under uniaxial stress a bar along the named direction with free sides, both by linear elasticity. Slopes are for the printed orientation under each equivalent plane or direction. The series takes at each sign the one that lowers the energy most, as if the defect could turn. Each charge is oriented and turned by itself, so the difference of two charges' printed slopes needn't be a level's. The values hold only for the printed form and its copies under the host's symmetry. Any form on an unlike site or along an unlike bond (basal instead of along c, or the reverse) wasn't strained, though it can lie close in energy and have slopes of the other sign.", "notes": ["At the charge -1: In the search this pair lay above its separated parts at every Fermi level, so it isn't bound, and would last only while they can't move.", "By the search it can also take the charge +5, at which it wasn't strained."], "host_crystal": {"space_group": "P6_3mc", "a_b_c_Å": {"HSE06": [3.249, 3.249, 5.221], "DD-r²SCAN": [3.226, 3.226, 5.176], "r²SCAN": [3.236, 3.236, 5.211]}, "volume_per_atom_Å3": {"HSE06": 11.94, "DD-r²SCAN": 11.66, "r²SCAN": 11.81}, "bulk_modulus_GPa": {"HSE06": 145, "DD-r²SCAN": 158, "r²SCAN": 150}, "elastic_constants_in_HSE06_GPa": {"C11": 213, "C12": 121, "C13": 105, "C33": 219, "C44": 43, "C66": 46}, "band_gap_eV": {"HSE06": 2.52, "DD-r²SCAN": 3.41, "r²SCAN": 1.26}, "gap_under_pressure_meV_per_GPa": {"HSE06": 16.1, "DD-r²SCAN": 15.4, "r²SCAN": 10.3}, "dipole_to_add_per_unit_charge_for_the_conduction_band_in_HSE06_eV": [1.6, 1.6, 3.6, 0.0, 0.0, 0.0]}, "states": [{"charge": 3, "net_spin_μB": 0, "structure_in_HSE06": {"point_group_within_0.1_Å": "m", "in_words": "One Na lies between the sites, with 6 O at 2.17 to 2.55 Å, 4 Zn at 2.65 to 2.77 Å, 1 S at 2.65 Å and 1 Zn at 3.06 Å. One S lies between the sites, with 2 O at 1.61 Å. A site of Zn, which in the perfect crystal has 4 neighbours at a mean 1.98 Å, is empty, with 2 O at 1.51 to 1.52 Å and 1 O at 2.27 Å from its middle. A site of O, which in the perfect crystal has 4 neighbours at a mean 1.98 Å, is empty, with 3 Zn at 2.27 to 2.41 Å from its middle. The host's other largest moves are O by 0.82 Å, O by 0.81 Å, Zn by 0.66 Å and Zn by 0.65 Å.", "nearest_atoms_Å": ["Na -1.55 0.90 0.81", "S 0.42 -0.24 -0.54", "O 0.17 1.34 -0.64", "O -1.07 -0.82 -0.64", "O -0.31 0.18 2.45", "Zn 1.32 -0.77 -2.71", "Zn 3.33 0.30 0.37", "Zn 1.41 -3.07 0.36", "O -1.87 2.93 2.14", "O -3.47 0.16 2.13", "O -3.49 2.02 -0.41", "Zn -2.36 3.38 0.35", "Zn -4.09 0.35 0.33", "Zn -0.19 2.04 2.94", "Zn -1.86 -0.85 2.93", "Zn -3.52 2.03 2.88"]}, "Bader_charges_and_volumes_in_HSE06": "Na +0.85 e and 7.2 Å³; S +1.18 e and 16.3 Å³; the perfect host's O -1.31 e and 13.4 Å³; the perfect host's Zn +1.31 e and 10.4 Å³", "elastic_dipole_eV": {"HSE06": [25.2, 23.6, 27.9, 0.1, -0.2, -1.4], "DD-r²SCAN": [25.6, 24.1, 28.3, 0.0, -0.1, -1.3], "r²SCAN": [25.5, 24.0, 28.4, 0.1, -0.2, -1.3]}, "relaxation_volume_Å3": {"HSE06": 28.3, "DD-r²SCAN": 26.4, "r²SCAN": 27.8}, "relaxation_volume_with_the_Fermi_level_at_the_conduction_band_Å3": {"HSE06": 36.1, "DD-r²SCAN": 33.8, "r²SCAN": 32.7}, "slopes_of_the_formation_energy": {"meV_per_%_of_biaxial_strain": {"(0 0 1)": {"HSE06": -222, "DD-r²SCAN": -206, "r²SCAN": -207}}, "meV_per_%_of_strain_under_uniaxial_stress": {"[1 0 0], [0 1 0]": {"HSE06": -74, "DD-r²SCAN": -67, "r²SCAN": -66}, "[1 1 0]": {"HSE06": -39, "DD-r²SCAN": -35, "r²SCAN": -32}}}}, {"charge": 1, "net_spin_μB": 0, "structure_in_HSE06": {"point_group_within_0.1_Å": "1", "in_words": "One Na lies between the sites, with 3 O at 2.16 to 2.19 Å, 1 Zn at 2.62 Å, 1 S at 2.65 Å and 3 Zn at 2.80 to 2.84 Å. One S has 1 O at 1.70 Å and 2 Zn at 2.30 to 2.31 Å, and lies 0.73 Å from a site of O, which in the perfect crystal has 4 neighbours at a mean 1.98 Å. One O lies between the sites, with 1 S at 1.70 Å, 1 Zn at 2.07 Å and 1 Na at 2.19 Å. A site of O, which in the perfect crystal has 4 neighbours at a mean 1.98 Å, is empty, with 2 Zn at 2.12 to 2.13 Å and 1 Zn at 2.52 Å from its middle. A site of Zn, which in the perfect crystal has 4 neighbours at a mean 1.98 Å, is empty, with 1 S at 1.47 Å and 2 O at 2.29 to 2.38 Å from its middle. The host's other largest moves are Zn by 0.54 Å, O by 0.40 Å, Zn by 0.32 Å and O by 0.32 Å.", "nearest_atoms_Å": ["Na -0.44 1.08 0.81", "S 1.38 -0.47 -0.32", "O -0.29 -0.68 -0.48", "Zn -1.01 -2.45 0.34", "Zn -1.02 -0.45 -2.43", "O 0.45 0.54 2.70", "O 0.41 2.68 -0.39", "Zn 2.09 -2.54 0.40", "Zn 2.08 -0.44 -2.53", "Zn -3.24 0.74 0.45", "Zn -1.17 3.55 0.30", "Zn 0.53 2.44 3.06", "Zn -1.14 -0.50 3.06", "Zn 3.93 0.70 0.47"]}, "Bader_charges_and_volumes_in_HSE06": "Na +0.85 e and 7.4 Å³; S -0.06 e and 20.9 Å³; O -1.21 e and 13.5 Å³", "elastic_dipole_eV": {"HSE06": [11.4, 20.9, 18.8, -0.8, 0.1, -1.0], "DD-r²SCAN": [11.5, 21.1, 19.0, -0.9, 0.3, -1.0], "r²SCAN": [11.0, 20.0, 18.2, -0.9, 0.2, -1.1]}, "relaxation_volume_Å3": {"HSE06": 18.9, "DD-r²SCAN": 17.5, "r²SCAN": 17.5}, "relaxation_volume_with_the_Fermi_level_at_the_conduction_band_Å3": {"HSE06": 21.5, "DD-r²SCAN": 20.0, "r²SCAN": 19.2}, "slopes_of_the_formation_energy": {"meV_per_%_of_biaxial_strain": {"(0 0 1)": {"HSE06": -144, "DD-r²SCAN": -130, "r²SCAN": -125}}, "meV_per_%_of_strain_under_uniaxial_stress": {"[1 0 0]": {"HSE06": 28, "DD-r²SCAN": 34, "r²SCAN": 33}, "[1 1 0]": {"HSE06": -62, "DD-r²SCAN": -58, "r²SCAN": -52}, "[0 1 0]": {"HSE06": -88, "DD-r²SCAN": -83, "r²SCAN": -79}}}}, {"charge": -1, "net_spin_μB": 0, "structure_in_HSE06": {"point_group_within_0.1_Å": "3m", "in_words": "One Na has 3 O at 2.17 to 2.18 Å, 1 S at 2.50 Å, 1 O at 2.59 Å and 3 Zn at 2.85 to 2.86 Å, and lies 0.59 Å from a site of Zn, which in the perfect crystal has 4 neighbours at a mean 1.98 Å. One S has 3 Zn at 2.23 Å and 1 Na at 2.50 Å, and lies on a site of O, which in the perfect crystal has 4 neighbours at a mean 1.98 Å. The host's other largest moves are O by 0.32 Å, O by 0.32 Å and O by 0.32 Å.", "nearest_atoms_Å": ["S 0.00 0.00 1.25", "Na 0.00 0.00 -1.25", "O 1.87 -1.09 -1.44", "O -1.87 -1.09 -1.44", "O 0.00 2.17 -1.43", "Zn 1.80 -1.05 2.01", "Zn 0.00 2.09 2.02", "Zn -1.80 -1.05 2.01", "O 0.00 0.00 -3.85", "Zn 1.69 -0.99 -3.35", "Zn -1.69 -0.99 -3.35", "Zn 0.00 1.95 -3.34"]}, "Bader_charges_and_volumes_in_HSE06": "Na +0.84 e and 7.4 Å³; S -1.06 e and 24.6 Å³", "elastic_dipole_eV": {"HSE06": [15.0, 15.0, 12.6, 0.0, 0.0, 0.0], "DD-r²SCAN": [15.5, 15.5, 13.2, 0.0, 0.0, 0.0], "r²SCAN": [14.3, 14.3, 12.0, 0.0, 0.0, 0.0]}, "relaxation_volume_Å3": {"HSE06": 15.6, "DD-r²SCAN": 14.9, "r²SCAN": 14.4}, "relaxation_volume_with_the_Fermi_level_at_the_conduction_band_Å3": {"HSE06": 13.1, "DD-r²SCAN": 12.4, "r²SCAN": 12.8}, "slopes_of_the_formation_energy": {"meV_per_%_of_biaxial_strain": {"(0 0 1)": {"HSE06": -179, "DD-r²SCAN": -174, "r²SCAN": -163}}, "meV_per_%_of_strain_under_uniaxial_stress": {"[1 0 0], [1 1 0], [0 1 0]": {"HSE06": -50, "DD-r²SCAN": -48, "r²SCAN": -43}}}}], "levels": [{"transition": "(+3/+1)", "notes": ["In r²SCAN it lies outside the gap."], "above_the_valence_band_eV": {"HSE06": 0.83, "DD-r²SCAN": 1.12, "r²SCAN": -0.18}, "growth_of_its_distance_from_the_valence_band_meV_per_GPa": {"HSE06": -29, "DD-r²SCAN": -28, "r²SCAN": -32}, "growth_of_its_distance_from_the_conduction_band_meV_per_GPa": {"HSE06": 46, "DD-r²SCAN": 43, "r²SCAN": 42}}, {"transition": "(+1/-1)", "notes": ["These charges' lowest forms are different centres, on unlike sites, along unlike axes or with their parts exchanged. So this level and its shifts hold only if the defect can move from one to the other.", "In r²SCAN it lies outside the gap."], "above_the_valence_band_eV": {"HSE06": 0.94, "DD-r²SCAN": 1.25, "r²SCAN": -0.04}, "growth_of_its_distance_from_the_valence_band_meV_per_GPa": {"HSE06": -10, "DD-r²SCAN": -8, "r²SCAN": -10}, "growth_of_its_distance_from_the_conduction_band_meV_per_GPa": {"HSE06": 26, "DD-r²SCAN": 24, "r²SCAN": 20}}], "agreement_of_the_methods": "Each of the defect's volumes and slopes has 3 methods. Of the 19 that aren't close to zero, they agree on every sign, and their range is a median 11% of the largest size. They agree on the order of the charges' volumes.", "series_in_HSE06": {"hydrostatic_pressure": {"volume_change_%": [-1.5, 0.0, 1.5], "pressure_GPa": [2.25, 0.0, -2.1], "band_gap_eV": [2.559, 2.524, 2.489], "charge_+3": {"change_in_formation_energy_meV": [372, 0, -380], "the_same_at_the_conduction_band_meV": [476, 0, -485], "mean_distance_from_Na_to_its_3_nearest_O_Å": [2.243, 2.256, 2.27], "mean_distance_from_S_to_its_2_nearest_O_Å": [1.607, 1.609, 1.61]}, "charge_+1": {"change_in_formation_energy_meV": [251, 0, -259], "the_same_at_the_conduction_band_meV": [286, 0, -294], "mean_distance_from_Na_to_its_3_nearest_O_Å": [2.163, 2.173, 2.182], "mean_distance_from_S_to_its_1_nearest_O_Å": [1.693, 1.695, 1.697]}, "charge_-1": {"change_in_formation_energy_meV": [212, 0, -212], "mean_distance_from_Na_to_its_3_nearest_O_Å": [2.162, 2.176, 2.19], "mean_distance_from_S_to_its_3_nearest_Zn_Å": [2.218, 2.225, 2.232]}, "(+3/+1)_above_the_valence_band_eV": [0.77, 0.831, 0.891], "(+1/-1)_between_different_centres_above_the_valence_band_eV": [0.92, 0.939, 0.963]}, "biaxial_strain_on_(0 0 1)": {"strain_%": [-2.0, -1.0, 0.0, 1.0, 2.0], "stress_GPa": [-4.88, -2.39, 0.0, 2.27, 4.43], "volume_change_per_unit_strain": 1.04, "band_gap_eV": [2.508, 2.519, 2.524, 2.523, 2.516], "rise_of_the_valence_top_beyond_its_mean_slope_meV": [2, 1, 0, 1, 3], "charge_+3": {"change_in_formation_energy_meV": [371, 198, 0, -228, -484], "the_same_at_the_conduction_band_meV": [323, 183, 0, -231, -508], "mean_distance_from_Na_to_its_3_nearest_O_Å": [2.241, 2.248, 2.256, 2.266, 2.276], "mean_distance_from_S_to_its_2_nearest_O_Å": [1.605, 1.607, 1.609, 1.61, 1.611]}, "charge_+1": {"change_in_formation_energy_meV": [233, 129, 0, -155, -333], "the_same_at_the_conduction_band_meV": [217, 124, 0, -156, -341], "mean_distance_from_Na_to_its_3_nearest_O_Å": [2.155, 2.163, 2.173, 2.182, 2.193], "mean_distance_from_S_to_its_1_nearest_O_Å": [1.692, 1.694, 1.695, 1.695, 1.695]}, "charge_-1": {"change_in_formation_energy_meV": [338, 174, 0, -184, -379], "mean_distance_from_Na_to_its_3_nearest_O_Å": [2.14, 2.158, 2.176, 2.195, 2.215], "mean_distance_from_S_to_its_3_nearest_Zn_Å": [2.216, 2.22, 2.225, 2.232, 2.24]}, "(+3/+1)_above_the_valence_band_eV": [0.762, 0.796, 0.831, 0.867, 0.906], "(+1/-1)_between_different_centres_above_the_valence_band_eV": [0.991, 0.961, 0.939, 0.924, 0.916]}, "uniaxial_stress_along_[1 0 0]_unless_another_is_named": {"strain_%": [-1.0, 0.0, 1.0], "stress_GPa": [-1.33, 0.0, 1.3], "volume_change_per_unit_strain": 0.29, "band_gap_eV": [2.506, 2.524, 2.507], "rise_of_the_valence_top_beyond_its_mean_slope_meV": [17, 0, 16], "charge_+3": {"direction": ["[1 1 0]", null, "[1 0 0]"], "change_in_formation_energy_meV": [84, 0, -24], "the_same_at_the_conduction_band_meV": [29, 0, -75], "mean_distance_from_Na_to_its_3_nearest_O_Å": [2.255, 2.256, 2.26], "mean_distance_from_S_to_its_2_nearest_O_Å": [1.608, 1.609, 1.609]}, "charge_+1": {"direction": ["[1 0 0]", null, "[0 1 0]"], "change_in_formation_energy_meV": [-15, 0, -72], "the_same_at_the_conduction_band_meV": [-33, 0, -89], "mean_distance_from_Na_to_its_3_nearest_O_Å": [2.168, 2.173, 2.172], "mean_distance_from_S_to_its_1_nearest_O_Å": [1.694, 1.695, 1.694]}, "charge_-1": {"change_in_formation_energy_meV": [30, 0, -68], "mean_distance_from_Na_to_its_3_nearest_O_Å": [2.171, 2.176, 2.181], "mean_distance_from_S_to_its_3_nearest_Zn_Å": [2.224, 2.225, 2.227]}, "(+3/+1)_above_the_valence_band_eV": [0.781, 0.831, 0.806], "(+1/-1)_between_different_centres_above_the_valence_band_eV": [0.961, 0.939, 0.941]}}, "run_times": ["HSE06 relaxation and search for lower states of the perfect supercell, in the DFT code (140 atoms): 24 s on one H200.", "HSE06 relaxation and search for lower states, in the DFT code, 3 runs (140 atoms): 27 to 39 s each on one H100.", "HSE06 relaxations and searches for lower states under strain of the perfect supercell, in the DFT code (140 atoms): 40 s on one H100.", "HSE06 relaxations and searches for lower states under strain of the perfect supercell, in the DFT code, 3 runs (140 atoms): 40 to 72 s each on one H200.", "HSE06 relaxations and searches for lower states under strain, in the DFT code, 3 runs (140 atoms): 162 to 186 s each on one H100.", "HSE06 relaxations and searches for lower states under strain of the perfect supercell, in the DFT code (140 atoms): 3,329 s on 16 vCPUs (Intel Xeon).", "DD-r²SCAN relaxation and search for lower states of the perfect supercell, in the DFT code (140 atoms): 31 s on one H200.", "DD-r²SCAN relaxation and search for lower states, in the DFT code, 3 runs (140 atoms): 38 to 40 s each on one H100.", "r²SCAN relaxation and search for lower states of the perfect supercell, in the DFT code (140 atoms): 112 s on 8 vCPUs (AMD EPYC).", "r²SCAN relaxation and search for lower states, in the DFT code, 3 runs (140 atoms): 148 to 179 s each on 8 vCPUs (AMD EPYC 9755)."]}